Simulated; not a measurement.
{"property": "segregation of a dopant, solute or vacancy to a planar fault", "host": "Nb", "host_structure": "bcc", "fault": "coherent twin boundary on (1 1 2)", "guest": "Re on a site of Nb", "series": ["Guests on sites of Nb at the coherent twin boundary on (1 1 2) in bcc Nb"], "definition": "A segregation energy is that of the cell with the guest at a site, less that with it at the reference, 8.8 Å from the fault's middle. A negative one means that the fault binds the guest. The crystal is mirrored across the boundary. As the clean fault relaxed, its two sides moved 0.5 Å sideways from the ideal structure's.", "method": "r²SCAN, with plane waves and PAW, in a fixed periodic cell of 156 sites, in which the faults lie 18 Å apart and the guest 9.3 Å from its images. The learned potential PET-MAD, which knows no charge, relaxed 15 starts, with the guest or its neighbours pushed off each site. r²SCAN relaxed every atom, from each ideal site, keeping each start's symmetry, with each grain's centre held sideways. The plane waves faded out smoothly about a cutoff of 420 eV, with Gaussian smearing of 0.2 eV, and energies are taken to zero width. It was relaxed on 4×4×1 k-points, and its energy is on 7×6×2 (generalised). The DFT code's search for lower electronic states ran on each final structure, on the coarser mesh, and included magnetic ones. PBEsol and RPBE repeated the main sites as single points on r²SCAN's structures, at 330 and 330 eV. The structures were scaled by 0.991 for PBEsol and 1.008 for RPBE, which brings the pure host to that functional's own volume. There is no spin–orbit coupling, and no vibration or temperature. Neighbours are listed out to 3.49 Å, or to 1.22 times the nearest one's distance if that is more.", "known_errors": "These segregation energies haven't been checked against measurements. Wider or longer cells, or denser k-meshes, moved the energies of ten substitutional solutes in nonmagnetic elemental metals by 0.005 eV (5%) on average, and at most by 0.02. Larger cells weren't tried in compounds. A search with three times the starts and no symmetry changed one of 13 cases drawn at random, none of them an interstitial, by over 0.01 eV. That was Ni in TiN, by 0.06, which can leave its site in several directions. A metal's expansion is an estimate, corrected by the finer mesh's stress and a guessed stiffness, and can differ by 0.05 Å from its relaxed structure's.", "segregation_energy_on_the_site_nearest_the_fault's_middle_eV": {"r2SCAN": 0.255, "PBEsol": 0.237, "RPBE": 0.228}, "agreement": "The methods agree on the sign. They span 0.027, or 11% of their mean size.", "lowest_site_near_the_fault": {"height_ang": -3.38, "segregation_energy_eV": {"r2SCAN": 0.061, "PBEsol": 0.064, "RPBE": 0.057}}, "sites": [{"height_ang": -0.68, "segregation_energy_eV": {"r2SCAN": 0.255, "PBEsol": 0.237, "RPBE": 0.228}, "r2SCAN": {"without_the_guest": {"neighbours_ang": "1 Nb at 2.805, 2 Nb at 2.842, 2 Nb at 2.861, 1 Nb at 2.908, 4 Nb at 3.060, 1 Nb at 3.242, 2 Nb at 3.380", "bader_charge_e": 0.01}, "neighbours_ang": "1 Nb at 2.745, 2 Nb at 2.782, 2 Nb at 2.787, 1 Nb at 2.796, 2 Nb at 3.024, 2 Nb at 3.077, 1 Nb at 3.221, 2 Nb at 3.360", "move_off_the_site_ang": 0.06, "bader_charge_e": -1.54, "segregation_on_the_coarser_mesh_eV": 0.255}}, {"height_ang": -2.06, "segregation_energy_eV": {"r2SCAN": 0.122, "PBEsol": 0.132, "RPBE": 0.107}, "r2SCAN": {"without_the_guest": {"neighbours_ang": "1 Nb at 2.805, 1 Nb at 2.829, 4 Nb at 2.844, 2 Nb at 2.861, 1 Nb at 3.287, 2 Nb at 3.299, 2 Nb at 3.380", "bader_charge_e": -0.03}, "neighbours_ang": "1 Nb at 2.752, 1 Nb at 2.765, 3 Nb at 2.791, 2 Nb at 2.797, 1 Nb at 2.806, 1 Nb at 3.282, 2 Nb at 3.294, 2 Nb at 3.385", "move_off_the_site_ang": 0.01, "bader_charge_e": -1.58, "segregation_on_the_coarser_mesh_eV": 0.12}}, {"height_ang": -3.38, "segregation_energy_eV": {"r2SCAN": 0.061, "PBEsol": 0.064, "RPBE": 0.057}, "r2SCAN": {"without_the_guest": {"neighbours_ang": "2 Nb at 2.846, 1 Nb at 2.851, 2 Nb at 2.861, 2 Nb at 2.866, 1 Nb at 2.908, 1 Nb at 3.242, 2 Nb at 3.289, 2 Nb at 3.299, 1 Nb at 3.320", "bader_charge_e": 0.02}, "neighbours_ang": "1 Nb at 2.777, 3 Nb at 2.803, 3 Nb at 2.808, 1 Nb at 2.826, 1 Nb at 3.246, 4 Nb at 3.294, 1 Nb at 3.310", "move_off_the_site_ang": 0.01, "bader_charge_e": -1.56, "segregation_on_the_coarser_mesh_eV": 0.058}}, {"height_ang": -7.44, "segregation_energy_eV": {"r2SCAN": -0.003}, "r2SCAN": {"without_the_guest": {"neighbours_ang": "5 Nb at 2.859, 3 Nb at 2.866, 1 Nb at 3.295, 4 Nb at 3.304, 1 Nb at 3.319", "bader_charge_e": 0.0}, "neighbours_ang": "1 Nb at 2.780, 6 Nb at 2.801, 1 Nb at 2.806, 1 Nb at 3.291, 5 Nb at 3.310", "move_off_the_site_ang": 0.0, "bader_charge_e": -1.58, "segregation_on_the_coarser_mesh_eV": 0.001}}, {"height_ang": -8.78, "role": "the reference", "stands_at_eV": 0.0, "r2SCAN": {"without_the_guest": {"neighbours_ang": "8 Nb at 2.861, 6 Nb at 3.305", "bader_charge_e": 0.0}, "neighbours_ang": "2 Nb at 2.791, 4 Nb at 2.798, 2 Nb at 2.804, 2 Nb at 3.301, 4 Nb at 3.309", "move_off_the_site_ang": 0.0, "bader_charge_e": -1.57}}], "relaxation_volume_at_the_reference_from_the_cell's_pressure_r2SCAN_ang3": -4.4, "clean_fault_r2SCAN": {"energy_mJ_per_m2": 239, "expansion_along_the_normal_ang": 0.03, "volume_for_each_site_ang3": 18.06}, "perfect_crystal_r2SCAN": {"space_group": "Im-3m (229)", "unstrained_cell_to_which_the_indices_refer": {"a_ang": 3.304, "b_ang": 3.304, "c_ang": 3.304, "alpha": 90.0, "beta": 90.0, "gamma": 90.0}, "bulk_modulus_at_fixed_shape_and_sites_GPa": 174}, "structures_r2SCAN": {"about": "The atoms are those nearest the guest, in Å from it, with z along the fault's normal.", "cell_ang": [[0.0, -9.344, 0.0], [8.583, 4.672, 0.0], [0.0, 0.0, 35.13]], "at_a_height_of_-0.68_ang": ["Re 0.000 0.000 0.000", "Nb -2.744 0.000 0.049", "Nb 0.854 -2.305 -1.303", "Nb 0.854 2.305 -1.303", "Nb -0.546 0.000 2.733", "Nb 2.787 0.000 0.031", "Nb -1.016 0.000 -2.605", "Nb -1.374 2.313 1.381", "Nb -1.374 -2.313 1.381", "Nb 1.455 -2.318 1.405", "Nb 1.455 2.318 1.405", "Nb 1.829 0.000 -2.651", "Nb -1.988 2.358 -1.334", "Nb -1.988 -2.358 -1.334", "Nb 2.309 0.000 2.795", "Nb -3.405 0.000 2.778", "Nb 3.734 -2.333 -1.316", "Nb 3.734 2.333 -1.316", "Nb -0.056 -2.341 -3.982", "Nb -0.056 2.341 -3.982", "Nb 0.031 4.672 0.069", "Nb -3.893 0.000 -2.644", "Nb 0.392 -2.330 4.097", "Nb 0.392 2.330 4.097", "Nb -4.253 2.340 1.399", "Nb -4.253 -2.340 1.399"], "at_the_reference": ["Re 0.000 0.000 0.000", "Nb 0.933 0.000 2.630", "Nb -0.933 0.000 -2.630", "Nb 0.932 -2.287 -1.315", "Nb -0.932 2.287 1.315", "Nb 0.932 2.287 -1.315", "Nb -0.932 -2.287 1.315", "Nb 2.804 0.000 -0.003", "Nb -2.804 0.000 0.003", "Nb 1.905 0.000 -2.696", "Nb -1.905 0.000 2.696", "Nb 1.914 -2.345 1.339", "Nb -1.914 2.345 -1.339", "Nb 1.914 2.345 1.339", "Nb -1.914 -2.345 -1.339", "Nb -0.002 -2.338 4.035", "Nb 0.002 -2.338 -4.035", "Nb -0.002 2.338 4.035", "Nb 0.002 2.338 -4.035", "Nb 3.815 0.000 2.688", "Nb -3.815 0.000 -2.688", "Nb -3.811 2.344 1.337", "Nb 3.811 -2.344 -1.337", "Nb -3.811 -2.344 1.337", "Nb 3.811 2.344 -1.337", "Nb 0.000 4.672 0.000"]}, "run_times": ["r²SCAN relaxation of the perfect crystal, in the DFT code (1 atoms): 10 s on 8 vCPUs (AMD EPYC).", "a search of a boundary's structures on the learned potential PET-MAD (26 atoms): 52 s on 16 vCPUs (AMD EPYC).", "r²SCAN relaxation of a fault, with single points of it and of the perfect crystal, in the DFT code (26 atoms): 2,596 s on 16 vCPUs (Intel Xeon).", "a search of a guest's sites and forms on the learned potential PET-MAD (156 atoms): 41 s on 16 vCPUs (AMD EPYC).", "r²SCAN runs of the wide cell without a guest, in the DFT code, 2 runs (156 atoms): 351 to 1,792 s each on 16 vCPUs (AMD EPYC 9755, Intel Xeon).", "r²SCAN relaxation and single point of a guest at one site, in the DFT code, 5 runs (156 atoms): 1,449 to 3,026 s each on 32 vCPUs (AMD EPYC, AMD EPYC 9755, Intel Xeon).", "PBEsol search for the perfect crystal's volume, in the DFT code (1 atoms): 4 s on 8 vCPUs (AMD EPYC).", "PBEsol single points on r²SCAN's structures, in the DFT code, 4 runs (156 atoms): 941 to 2,418 s each on 16 vCPUs (AMD EPYC 9755, Intel Xeon, Intel Xeon 6975P-C).", "RPBE search for the perfect crystal's volume, in the DFT code (1 atoms): 4 s on 8 vCPUs (AMD EPYC).", "RPBE single points on r²SCAN's structures, in the DFT code, 4 runs (156 atoms): 997 to 1,322 s each on 16 vCPUs (AMD EPYC 9755, Intel Xeon 6975P-C)."]}